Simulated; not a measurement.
{"formula": "Y3Ti3Rh9Si2", "space_group": "P-62m", "property": "orbital make-up of the electronic states", "method": {"name": "r²SCAN, with Löwdin's projections of the states", "program": "our DFT code", "known_error": "In our tests on 61 crystals, our DFT code and VASP agreed within 0.05 eV on a centre and 1 point on a share nine times in ten, but another choice of orbitals often changes a share by 10 to 60% of itself, and typically moves a centre by 0.1 eV, or by 0.3 for an early metal's d and 0.7 for a metal's p."}, "notes": ["Our DFT code projects the states on free atoms' orbitals, made orthogonal by Löwdin's method, and our own script averages over energy, so counts and shares are approximate.", "A shell's centre is the mean energy of the middle 80% of its filled states, over all its element's atoms, and its marks are the means around their 10% and 90% points. Its count includes its share of the bonds, so a formally empty shell has one too.", "Energies are from the Fermi level, and states are counted down to −12 eV, or −17 for Y 4d, Ti 3d and Si 3p. A shell may have gaps between its marks, so its centre is a mean and needn't be a level. Weight in a distant band can pull a mark far out, and the centre too.", "Densities of states are of both spins, and are converged to about 5%, except beside narrow peaks and in dips. Those at the Fermi level are averaged over about 0.1 eV, so beside a steep edge they take in its tail.", "The rest of the states lies in shells that aren't named, such as most elements' outer s, or in no orbital, as between the atoms. Most metals' empty p shells aren't projected on, so their neighbours' counts and shares take in part of that weight.", "The d shell of Y is wide enough to take in part of the neighbours' states, so its weight in the filled states and at the Fermi level can be too high."], "structure": {"cell": {"a": 9.731, "c": 3.351}, "sites": [["Y", "3f", 0.4091, 0, 0], ["Ti", "3f", 0.7753, 0, 0], ["Rh", "3g", 0.1615, 0, 0.5], ["Rh", "6k", 0.1817, 0.707, 0.5], ["Si", "2c", "1/3", "2/3", 0]], "relaxed_in": "r²SCAN", "starting_structure": "a guess, made by putting other elements into another crystal's structure, and relaxing or resizing it with learned potentials"}, "values": {"filled_shells": {"Y 4d": {"electrons_per_atom": 2.1, "centre_eV": -2.89, "lower_mark_eV": -5.6, "upper_mark_eV": -0.8}, "Ti 3d": {"electrons_per_atom": 2.7, "centre_eV": -2.62, "lower_mark_eV": -4.6, "upper_mark_eV": -0.7}, "Rh 4d": {"electrons_per_atom": 8.4, "centre_eV": -3.09, "lower_mark_eV": -4.8, "upper_mark_eV": -1.5}, "Si 3p": {"electrons_per_atom": 2.7, "centre_eV": -4.57, "lower_mark_eV": -6.2, "upper_mark_eV": -1.3}}, "states_at_the_fermi_level_per_eV_per_atom": 0.31, "mean_states_per_eV_per_atom_in_ranges_from_the_fermi_level": {"−1.5 to 0 eV": 0.52, "−0.3 to 0 eV": 0.31, "0 to 0.3 eV": 0.42, "0 to 1.5 eV": 0.98}, "shares_at_the_fermi_level_percent": {"Rh 4d": 43, "Ti 3d": 19, "Y 4d": 12, "Si 3p": 7, "the rest": 20}, "states_at_the_fermi_level_per_eV_per_atom_of_its_element": {"Y 4d": 0.21, "Ti 3d": 0.34, "Rh 4d": 0.25, "Si 3p": 0.17}}, "ground_state": {"method": "r²SCAN", "program": "our DFT code", "energy_above_hull_meV_per_atom": 11, "magnetic_order": "none"}, "notes_on_the_results": {"notes": ["Within 1.5 eV of the Fermi level the density of states, per eV and atom and averaged over about 0.1 eV, is highest (1.42) at +1.25 eV. Within 1.5 eV of the Fermi level it is lowest (0.30) at −0.05 eV."]}, "run_times": {"this_property": ["Our DFT code, r²SCAN single point with density of states (17 atoms, 275 k-points, 1,280-point k-mesh for the density of states): 80 s on 16 vCPUs (Intel Xeon)."]}}